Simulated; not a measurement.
{"material": "P4/nmm LaOCl(001) on P4₂/m PdS(001)", "family": "junctions of semiconductors and insulators", "design": {"substrate": "PdS", "film": "LaOCl", "fit": 1}, "method": "One abrupt interface between two stoichiometric slabs in vacuum, at 0 K, with the film strained to the substrate. Indices are on the axes of each space group's standard setting. Each crystal was relaxed beforehand in r²SCAN+rVV10 in VASP. The learned potential PET-MAD ranked its faces and endings, and with D3 chose the arrangement, and but for magnetic metals and some other magnets set the film's thinning and inner displacements and each slab's far face, which DFT holds as they are. r²SCAN+rVV10 in our DFT code (PAW, 480 eV, dipole correction) relaxed up to 6 Å on each side of the interface, and the same atoms of each slab alone, for up to three pairs of endings. The values are those of the pair with the highest work of separation less the cost of its two cuts, which is the potential's less what the bare slabs gain in DFT. Band edges are those of the unstrained bulk crystals in HSE06, plus any spin–orbit shift from r²SCAN in VASP, lined up by the atoms' potentials in each slab's middle, and followed to the interface along any field there.", "check_against_measurements": {"summary": "The valence offsets were compared with published measurements on 103 pairs, whatever face was measured, and the conduction offsets on 40, many of them derived from measured gaps. They were 0.91 and 0.93 eV off (root mean square). Half of the valence offsets were within 0.38 eV, but 19 missed by over 1 eV, and the worst by 3.9 eV. Sorted afterwards, those with a face that is said to be made neutral by a partly filled plane, or with a warning of a field, did no better than predicting no change, and those with a gap of over 6 eV were about 1.2 eV off. The work and the dipole are unchecked. About a fifth of the library was added after this comparison: most of its magnets, ordered alloys and semimetals, every crystal of over 24 atoms, and those with Pr, Nd or a noble gas.", "properties": {"valence offset": {"bar": "missed, with a mean error in a change of 0.92 eV, against a bar of 0.35 and 1.76 for predicting no change", "least_change_taken_as_resolved": "0.95 eV"}, "conduction offset": {"bar": "missed, with a mean error in a change of 0.70 eV, against a bar of 0.35 and 1.42 for predicting no change", "least_change_taken_as_resolved": "0.95 eV"}}}, "warnings": ["Nothing tests how far the two crystals would react in time, or whether this interface could be grown. Other faces, endings or oxygen contents can give very different values."], "caution": "Some of these results are doubtful; see the notes after them.", "substrate": {"formula": "PdS", "space_group": "P4_2/m", "lattice_lengths_A": [6.448, 6.448, 6.615], "face": "(001)", "cells_in_the_ending": 2, "outer_planes_before_relaxing": "Pd₃, Pd₂S₈ at 1.7 Å", "on_the_relaxed_bare_face": "each element's outermost atom lies at a depth of 0.0 Å for Pd and 0.3 Å for S", "hse06_gap_eV": 0.88, "r2scan_rvv10_gap_without_spin_orbit_coupling_eV": 0.17, "spin_orbit_coupling_included": true, "bare_ionisation_energy_eV": 6.26, "bare_electron_affinity_eV": 5.38}, "film": {"formula": "LaOCl", "space_group": "P4/nmm", "lattice_lengths_A": [4.099, 4.099, 6.889], "face": "(001)", "cells_in_the_ending": 1, "outer_planes_before_relaxing": "Cl, La at 1.3 Å, O₂ at 2.5 Å", "on_the_relaxed_bare_face": "each element's outermost atom lies at a depth of 0.0 Å for Cl, 1.4 Å for La and 2.6 Å for O", "note": "The lattice lengths are the unstrained crystal's, and the bare levels the strained film's.", "hse06_gap_eV": 5.6, "r2scan_rvv10_gap_without_spin_orbit_coupling_eV": 4.47, "spin_orbit_coupling_included": true, "bare_ionisation_energy_eV": 8.03, "bare_electron_affinity_eV": 2.43}, "fit": "5 cells of LaOCl(001) on 2 of PdS(001), with [2-10] along [110], in 83.1 Å² and 202 atoms; the film is strained by −0.5% and −0.5% in the plane and +0.8% along its normal", "values": {"valence_offset_eV": -2.43, "conduction_offset_eV": 2.29, "work_of_separation_J_per_m2": 0.39, "shortest_distance_across_A": 2.56, "interface_dipole_eV": -0.66, "alignment": "straddling (type I), with the lower conduction edge in PdS and the higher valence edge in PdS"}, "standard_errors": {}, "definitions": {"valence_offset_eV": "The film's valence edge less the substrate's.", "conduction_offset_eV": "The film's conduction edge less the substrate's.", "work_of_separation_J_per_m2": "The energy to part the interface into two relaxed slabs, with the film still strained.", "shortest_distance_across_A": "The shortest distance between an atom of the substrate and one of the film.", "interface_dipole_eV": "How far joining raises the film's levels against the substrate's, from where a common vacuum level puts them."}, "search": ["the learned potential PET-MAD, with D3's dispersion, relaxed 32 placings, and has a work of separation of 0.42 J/m² for this one", "PdS(001) is made neutral by a partly filled outer plane, and ends, before relaxing and in 2 cells of its face, in Pd₃, Pd₂S₈ at 1.7 Å", "LaOCl ends, before relaxing and in one cell of its face, in Cl, La at 1.3 Å, O₂ at 2.5 Å"], "other_endings": [], "bonding": "shortest distance across 2.56 Å (Cl–Pd, the film's atom first); contacts within 1.17 times their covalent radii and 0.7 Å of both atoms' shortest: Cl–Pd 2.4 per nm² at 2.56 Å", "structure": {"cell_A": [[6.448, 6.448, 0.0], [-6.448, 6.448, 0.0], [0.0, 0.0, 57.6]], "symbols": "Pd Pd Pd S S S S Pd Pd S S S S Pd Pd Pd Pd Pd Pd S S S S Pd Pd S S S S Pd Pd Pd Pd Pd Pd S S S S Pd Pd S S S S Pd Pd Pd Pd Pd Pd S S S S Pd Pd S S S S Pd Pd Pd Pd Pd Pd S S S S Pd Pd S S S S Pd Pd Pd Pd Pd Pd S S S S Pd Pd S S S S Pd Pd Pd Pd Pd Pd S S S S Pd Pd S S S S Pd Pd Pd Cl La O O La Cl Cl La O O La Cl Cl La O O La Cl Cl La O O La Cl Cl La O O La Cl Cl La O O La Cl Cl La O O La Cl Cl La O O La Cl Cl La O O La Cl Cl La O O La Cl Cl La O O La Cl Cl La O O La Cl Cl La O O La Cl Cl La O O La Cl Cl La O O La Cl", "substrate_atoms": 112, "positions_from_the_learned_potential_A": [[3.25, 3.26, 7.61], [-2.42, 5.81, 7.25], [-3.04, 3.17, 7.67], [2.31, 5.37, 7.84], [-1.88, 7.77, 8.12], [-4.46, 5.19, 7.97], [4.33, 7.51, 7.94], [-0.01, 0.05, 8.07], [0.21, 6.35, 8.0], [1.32, 1.99, 8.23], [-1.2, 10.93, 8.23], [1.33, 8.43, 8.23], [-0.84, 4.19, 7.67], [0.03, 9.65, 9.75], [3.51, 4.94, 9.81], [-3.45, 8.02, 9.87], [0.0, 3.24, 9.67], [-3.1, 4.89, 9.85], [3.01, 7.95, 9.84], [-1.2, 10.89, 11.31], [1.19, 2.03, 11.29], [-1.25, 4.44, 11.24], [1.23, 8.42, 11.32], [-6.44, 6.45, 11.47], [-0.01, 6.42, 11.45], [-1.98, 7.68, 11.63], [1.99, 5.21, 11.59], [4.48, 7.67, 11.62], [-4.46, 5.21, 11.63], [3.22, 6.45, 13.11], [1.66, 3.43, 13.11], [-1.66, 9.47, 13.11], [-3.22, 6.45, 13.11], [1.66, 9.87, 13.11], [-1.66, 3.02, 13.11], [1.98, 5.2, 14.63], [-1.98, 7.69, 14.63], [-4.46, 5.2, 14.63], [4.46, 7.69, 14.63], [0.0, 0.0, 14.77], [0.0, 6.45, 14.77], [1.25, 1.98, 14.91], [-1.25, 10.91, 14.91], [1.25, 8.43, 14.91], [-1.25, 4.46, 14.91], [-0.0, 9.67, 16.42], [3.43, 4.79, 16.42], [-3.43, 8.11, 16.42], [0.0, 3.22, 16.42], [-3.02, 4.79, 16.42], [3.02, 8.11, 16.42], [-1.25, 10.91, 17.94], [1.25, 1.98, 17.94], [-1.25, 4.46, 17.94], [1.25, 8.43, 17.94], [0.0, 0.0, 18.08], [0.0, 6.45, 18.08], [-1.98, 7.69, 18.21], [1.98, 5.2, 18.21], [4.46, 7.69, 18.21], [-4.46, 5.2, 18.21], [3.22, 6.45, 19.73], [1.66, 3.43, 19.73], [-1.66, 9.47, 19.73], [-3.22, 6.45, 19.73], [1.66, 9.87, 19.73], [-1.66, 3.02, 19.73], [1.98, 5.2, 21.24], [-1.98, 7.69, 21.24], [-4.46, 5.2, 21.24], [4.46, 7.69, 21.24], [0.0, 0.0, 21.38], [0.0, 6.45, 21.38], [1.25, 1.98, 21.52], [-1.25, 10.91, 21.52], [1.25, 8.43, 21.52], [-1.25, 4.46, 21.52], [-0.0, 9.67, 23.04], [3.43, 4.79, 23.04], [-3.43, 8.11, 23.04], [0.0, 3.22, 23.04], [-3.02, 4.79, 23.04], [3.02, 8.11, 23.04], [-1.23, 10.9, 24.56], [1.24, 1.98, 24.53], [-1.24, 4.47, 24.53], [1.23, 8.44, 24.56], [0.01, 12.88, 24.68], [-0.02, 6.46, 24.68], [-2.01, 7.68, 24.87], [1.99, 5.25, 24.81], [4.46, 7.66, 24.81], [-4.44, 5.21, 24.87], [3.22, 6.45, 26.37], [1.52, 3.5, 26.28], [-1.51, 9.43, 26.37], [-3.23, 6.45, 26.44], [1.5, 9.91, 26.37], [-1.52, 2.96, 26.28], [2.0, 5.23, 27.89], [-2.0, 7.71, 27.99], [-4.46, 5.19, 27.97], [4.44, 7.69, 27.89], [-0.05, 12.84, 28.1], [0.04, 6.52, 28.1], [1.19, 2.06, 28.09], [-1.11, 10.76, 28.3], [1.1, 8.6, 28.31], [-1.19, 4.4, 28.1], [3.22, 3.29, 28.56], [0.03, 3.25, 29.64], [3.22, 9.63, 28.56], [2.0, 3.92, 50.35], [3.29, 6.5, 48.92], [3.93, 4.57, 47.7], [1.35, 5.86, 47.7], [2.0, 3.92, 46.48], [3.29, 6.5, 45.13], [2.0, 3.92, 43.31], [3.29, 6.5, 41.97], [3.93, 4.57, 40.75], [1.36, 5.86, 40.75], [2.0, 3.92, 39.52], [3.29, 6.5, 38.18], [2.0, 3.92, 36.36], [3.29, 6.5, 35.03], [3.95, 4.57, 33.8], [1.37, 5.86, 33.79], [2.03, 3.93, 32.59], [3.28, 6.5, 31.19], [0.71, 7.79, 50.35], [2.0, 10.37, 48.92], [2.65, 8.44, 47.7], [0.07, 9.73, 47.7], [0.71, 7.79, 46.48], [2.0, 10.37, 45.13], [0.71, 7.79, 43.31], [2.0, 10.37, 41.97], [2.64, 8.43, 40.75], [0.07, 9.73, 40.75], [0.71, 7.79, 39.52], [2.0, 10.37, 38.18], [0.71, 7.79, 36.36], [1.99, 10.39, 35.01], [2.63, 8.43, 33.81], [0.07, 9.73, 33.78], [0.73, 7.81, 32.54], [2.03, 10.42, 31.27], [-1.87, 2.64, 50.35], [-0.58, 5.21, 48.92], [0.07, 3.28, 47.7], [-2.51, 4.57, 47.7], [-1.87, 2.64, 46.48], [-0.58, 5.21, 45.13], [-1.87, 2.63, 43.31], [-0.58, 5.21, 41.97], [0.07, 3.28, 40.75], [-2.51, 4.57, 40.75], [-1.87, 2.63, 39.52], [-0.58, 5.21, 38.18], [-1.87, 2.63, 36.36], [-0.57, 5.21, 35.01], [0.07, 3.28, 33.81], [-2.51, 4.58, 33.81], [-1.9, 2.62, 32.6], [-0.57, 5.11, 31.25], [-3.16, 6.5, 50.35], [-1.87, 9.08, 48.92], [-1.22, 7.15, 47.7], [-3.8, 8.44, 47.7], [-3.16, 6.5, 46.48], [-1.87, 9.08, 45.13], [-3.16, 6.5, 43.31], [-1.87, 9.08, 41.97], [-1.22, 7.15, 40.75], [-3.8, 8.44, 40.75], [-3.16, 6.5, 39.52], [-1.87, 9.08, 38.18], [-3.16, 6.5, 36.36], [-1.85, 9.07, 35.0], [-1.2, 7.13, 33.77], [-3.79, 8.43, 33.81], [-3.16, 6.5, 32.56], [-1.89, 9.02, 31.27], [-0.58, 11.66, 50.35], [0.71, 1.34, 48.92], [-5.09, 5.86, 47.7], [5.22, 7.15, 47.7], [-0.58, 11.66, 46.48], [0.71, 1.34, 45.13], [-0.58, 11.66, 43.31], [0.71, 1.34, 41.97], [-5.09, 5.86, 40.75], [5.22, 7.15, 40.75], [-0.58, 11.66, 39.52], [0.71, 1.34, 38.18], [-0.58, 11.66, 36.36], [0.71, 1.34, 35.01], [-5.1, 5.87, 33.77], [5.22, 7.14, 33.79], [-0.6, 11.65, 32.55], [0.7, 1.42, 31.26]], "relaxed_positions_A": [[3.25, 3.26, 7.61], [-2.42, 5.81, 7.25], [-3.04, 3.17, 7.67], [2.31, 5.37, 7.84], [-1.88, 7.77, 8.12], [-4.46, 5.19, 7.97], [4.33, 7.51, 7.94], [-0.01, 0.05, 8.07], [0.21, 6.35, 8.0], [1.32, 1.99, 8.23], [-1.2, 10.93, 8.23], [1.33, 8.43, 8.23], [-0.84, 4.19, 7.67], [0.03, 9.65, 9.75], [3.51, 4.94, 9.81], [-3.45, 8.02, 9.87], [0.0, 3.24, 9.67], [-3.1, 4.89, 9.85], [3.01, 7.95, 9.84], [-1.2, 10.89, 11.31], [1.19, 2.03, 11.29], [-1.25, 4.44, 11.24], [1.23, 8.42, 11.32], [-6.44, 6.45, 11.47], [-0.01, 6.42, 11.45], [-1.98, 7.68, 11.63], [1.99, 5.21, 11.59], [4.48, 7.67, 11.62], [-4.46, 5.21, 11.63], [3.22, 6.45, 13.11], [1.66, 3.43, 13.11], [-1.66, 9.47, 13.11], [-3.22, 6.45, 13.11], [1.66, 9.87, 13.11], [-1.66, 3.02, 13.11], [1.98, 5.2, 14.63], [-1.98, 7.69, 14.63], [-4.46, 5.2, 14.63], [4.46, 7.69, 14.63], [0.0, 0.0, 14.77], [0.0, 6.45, 14.77], [1.25, 1.98, 14.91], [-1.25, 10.91, 14.91], [1.25, 8.43, 14.91], [-1.25, 4.46, 14.91], [0.0, 9.67, 16.42], [3.43, 4.79, 16.42], [-3.43, 8.11, 16.42], [0.0, 3.22, 16.42], [-3.02, 4.79, 16.42], [3.02, 8.11, 16.42], [-1.25, 10.91, 17.94], [1.25, 1.98, 17.94], [-1.25, 4.46, 17.94], [1.25, 8.43, 17.94], [0.0, 0.0, 18.08], [0.0, 6.45, 18.08], [-1.98, 7.69, 18.21], [1.98, 5.2, 18.21], [4.46, 7.69, 18.21], [-4.46, 5.2, 18.21], [3.22, 6.45, 19.73], [1.66, 3.43, 19.73], [-1.66, 9.47, 19.73], [-3.22, 6.45, 19.73], [1.66, 9.87, 19.73], [-1.66, 3.02, 19.73], [1.98, 5.2, 21.24], [-1.98, 7.69, 21.24], [-4.46, 5.2, 21.24], [4.46, 7.69, 21.24], [0.0, 0.0, 21.38], [0.0, 6.45, 21.38], [1.25, 1.98, 21.52], [-1.25, 10.91, 21.52], [1.25, 8.43, 21.52], [-1.25, 4.46, 21.52], [0.0, 9.67, 23.04], [3.43, 4.79, 23.04], [-3.43, 8.11, 23.04], [0.0, 3.22, 23.04], [-3.02, 4.79, 23.04], [3.02, 8.11, 23.04], [-1.24, 10.91, 24.56], [1.24, 1.97, 24.53], [-1.24, 4.48, 24.53], [1.24, 8.44, 24.56], [0.01, 12.88, 24.67], [-0.01, 6.46, 24.67], [-2.0, 7.7, 24.87], [1.98, 5.23, 24.8], [4.47, 7.67, 24.8], [-4.45, 5.2, 24.87], [3.23, 6.45, 26.34], [1.51, 3.48, 26.26], [-1.51, 9.45, 26.36], [-3.23, 6.45, 26.41], [1.51, 9.9, 26.37], [-1.51, 2.98, 26.26], [1.98, 5.19, 27.82], [-1.97, 7.74, 27.93], [-4.49, 5.17, 27.92], [4.46, 7.72, 27.83], [-0.05, 12.87, 28.11], [0.05, 6.49, 28.11], [1.19, 2.06, 28.11], [-1.17, 10.8, 28.3], [1.16, 8.55, 28.31], [-1.19, 4.4, 28.12], [3.2, 3.31, 28.6], [0.03, 3.25, 29.65], [3.25, 9.59, 28.6], [2.0, 3.92, 50.41], [3.29, 6.49, 48.99], [3.93, 4.56, 47.77], [1.35, 5.85, 47.77], [2.0, 3.92, 46.55], [3.29, 6.49, 45.19], [2.0, 3.91, 43.37], [3.29, 6.49, 42.03], [3.93, 4.56, 40.81], [1.35, 5.85, 40.81], [2.0, 3.91, 39.59], [3.29, 6.49, 38.25], [2.0, 3.91, 36.43], [3.29, 6.49, 35.09], [3.94, 4.56, 33.88], [1.36, 5.85, 33.86], [2.03, 3.92, 32.65], [3.29, 6.49, 31.26], [0.71, 7.78, 50.41], [2.0, 10.36, 48.99], [2.64, 8.43, 47.77], [0.06, 9.72, 47.77], [0.71, 7.78, 46.55], [2.0, 10.36, 45.19], [0.71, 7.78, 43.37], [2.0, 10.36, 42.03], [2.64, 8.43, 40.81], [0.07, 9.72, 40.81], [0.71, 7.78, 39.59], [2.0, 10.36, 38.25], [0.71, 7.78, 36.43], [1.99, 10.37, 35.08], [2.63, 8.43, 33.88], [0.07, 9.72, 33.86], [0.73, 7.8, 32.62], [2.01, 10.42, 31.34], [-1.87, 2.63, 50.41], [-0.58, 5.2, 48.99], [0.06, 3.27, 47.77], [-2.52, 4.56, 47.77], [-1.87, 2.63, 46.55], [-0.58, 5.2, 45.19], [-1.87, 2.62, 43.37], [-0.58, 5.2, 42.03], [0.06, 3.27, 40.81], [-2.51, 4.56, 40.81], [-1.87, 2.62, 39.59], [-0.58, 5.2, 38.25], [-1.87, 2.62, 36.43], [-0.57, 5.2, 35.09], [0.07, 3.27, 33.87], [-2.52, 4.56, 33.89], [-1.9, 2.62, 32.65], [-0.58, 5.11, 31.29], [-3.16, 6.5, 50.41], [-1.87, 9.07, 48.99], [-1.22, 7.14, 47.77], [-3.8, 8.43, 47.77], [-3.16, 6.5, 46.55], [-1.87, 9.07, 45.19], [-3.16, 6.49, 43.37], [-1.87, 9.07, 42.03], [-1.23, 7.14, 40.81], [-3.8, 8.43, 40.81], [-3.16, 6.49, 39.59], [-1.87, 9.07, 38.25], [-3.16, 6.49, 36.43], [-1.86, 9.06, 35.08], [-1.21, 7.12, 33.85], [-3.8, 8.42, 33.89], [-3.16, 6.49, 32.66], [-1.88, 9.02, 31.34], [-0.58, 11.65, 50.41], [0.71, 1.34, 48.99], [-5.09, 5.85, 47.77], [5.22, 7.14, 47.77], [-0.58, 11.65, 46.55], [0.71, 1.34, 45.19], [-0.58, 11.65, 43.37], [0.71, 1.33, 42.03], [-5.09, 5.85, 40.81], [5.22, 7.14, 40.81], [-0.58, 11.65, 39.59], [0.71, 1.34, 38.25], [-0.58, 11.65, 36.43], [0.7, 1.34, 35.09], [-5.11, 5.86, 33.85], [5.22, 7.13, 33.86], [-0.6, 11.64, 32.62], [0.71, 1.42, 31.3]], "largest_force_eV_per_A": 0.069}, "notes_on_the_results": {"warnings": ["PdS's bare levels, and so the dipole, are those of its partly filled plane, and may be far from a real surface's. So may the line-up, where the crystals hardly bond.", "The joined cell has next to no gap in r²SCAN, so the offsets depend on how the states there are filled.", "The joined cell has rearranged, moving an atom of Pd in PdS by 2.0 Å, and another search could end elsewhere.", "Alone, the slab of PdS has rearranged, moving an atom of Pd by 2.1 Å, much as in the joined cell. Its bare levels are that slab's, and the work is measured against it."]}, "run_times": ["structure search with the learned potential PET-MAD and D3 (202 atoms): 371 s on 16 vCPUs (AMD EPYC).", "r²SCAN+rVV10 potentials and edges of a bulk crystal in our DFT code, 2 runs (6 to 16 atoms): 6 to 8 s each on 16 vCPUs (AMD EPYC, Intel Xeon).", "HSE06 band edges of a bulk crystal in our DFT code, 2 runs (6 to 16 atoms): 8 to 10 s each on 16 vCPUs (AMD EPYC).", "r²SCAN+rVV10 relaxation of a slab in our DFT code, 3 runs (90 to 202 atoms): 34 to 519 s each on 16 vCPUs (AMD EPYC, Intel Xeon).", "r²SCAN+rVV10 single point of a slab in our DFT code, 3 runs (90 to 202 atoms): 31 to 251 s each on 16 vCPUs (AMD EPYC, Intel Xeon)."]}